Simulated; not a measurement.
{"formula": "RaCr5Se8", "space_group": "C2/m", "property": "magnetic ground state among collinear orders", "method": {"name": "r²SCAN", "program": "dft", "known_error": "On metals of V to Ni other than oxides and halides in our tests, it told rightly whether a magnet has a net moment or is an antiferromagnet in 82 of 96, made strong magnets' net moments 14% too large on average, and gave moments to 13 of 22 that have no magnetic order."}, "notes": ["The moments are spins alone, and a site's is that within a sphere whose radius is about 0.4 of its atom's shortest bond.", "A label such as Cr1 counts that element's sites, in the structure's order.", "The values with spin–orbit coupling rest on a further run, with no atom moved and the spins started along c. All the others leave it out.", "The polarisation is averaged over about 0.1 eV.", "Nearly all the compounds of Ra from which the hull is built are copies of like elements' compounds, so a missing competing phase is likelier than usual.", "Without a U, r²SCAN can turn an insulating sulfide or selenide with moments into a metal, as r²SCAN did GaV₄S₈ in our tests, though most such metals had no gap in HSE06 either.", "r²SCAN can give a metal moments that are too large, or that the real one lacks, and can choose the wrong order.", "r²SCAN's large moments on Cr made several metals' volumes over 5% too large in our tests."], "caution": "Some of these results are doubtful; see the notes after them.", "structure": {"cell": {"a": 18.728, "b": 3.777, "c": 9, "beta": 104.88}, "sites": [["Ra", "2a", 0, 0, 0], ["Cr", "2d", 0, 0.5, 0.5], ["Cr", "4i", 0.1578, 0, 0.4745], ["Cr", "4i", 0.2037, 0, 0.8331], ["Se", "4i", 0.073, 0, 0.6566], ["Se", "4i", 0.264, 0, 0.3454], ["Se", "4i", 0.3326, 0, 0.0115], ["Se", "4i", 0.4158, 0, 0.6812]], "relaxed_in": "r²SCAN", "starting_structure": "a guess, made by putting other elements into another crystal's structure, with its cell estimated from like compounds, by learned potentials and a fit to DFT's volumes"}, "values": {"magnetic_order": "ferromagnetic", "kind_of_order_is_decided_in_this_method": true, "net_moment_μB_per_formula_unit": 16.0, "magnetisation_T": 0.61, "site_moments_μB": {"Cr1": 3.04, "Cr2": 3.13, "Cr3": 3.1, "Se1": -0.11, "Se2": -0.13, "Se3": -0.13, "Se4": -0.1}, "spin_polarisation_at_fermi_level_percent": 100, "whole_band_gap_of_the_insulating_spin_eV": 1.22, "with_spin_orbit": {"sizes_of_spin_moments_μB": {"Cr": 3.1}, "net_spin_moment_μB_per_formula_unit": 16.0}, "without_it_on_the_same_k_points": {"sizes_of_spin_moments_μB": {"Cr": 3.1}, "net_spin_moment_μB_per_formula_unit": 16.0}, "list_of_orders": [{"order": "parallel spins", "energy_meV_per_magnetic_atom": 0}, {"order": "spins opposed in none of the Cr2–Cr3 pairs at 3.12 Å, none of the Cr1–Cr2 pairs at 3.56 Å, all of the Cr3–Cr3 pairs at 3.60 Å, none of the Cr2–Cr2 pairs at 3.86 Å and none of the Cr2–Cr3 pairs at 4.90 Å", "energy_meV_per_magnetic_atom": 10.1}, {"order": "spins opposed in none of the Cr2–Cr3 pairs at 3.12 Å, none of the Cr1–Cr2 pairs at 3.56 Å, none of the Cr3–Cr3 pairs at 3.60 Å, all of the Cr2–Cr2 pairs at 3.86 Å and none of the Cr2–Cr3 pairs at 4.90 Å", "energy_meV_per_magnetic_atom": 21}, {"order": "spins opposed in all of the Cr2–Cr3 pairs at 3.12 Å, all of the Cr1–Cr2 pairs at 3.56 Å, none of the Cr3–Cr3 pairs at 3.60 Å, all of the Cr2–Cr2 pairs at 3.86 Å and all of the Cr2–Cr3 pairs at 4.90 Å", "energy_meV_per_magnetic_atom": 40}]}, "ground_state": {"method": "r²SCAN", "program": "dft", "energy_above_hull_meV_per_atom": 3}, "notes_on_the_results": {"notes": ["By their coarse meshes of k-points, the list's energies can be several meV off.", "This is the lowest state found from 28 collinear starts. The list's distances and energies, per Cr, are from rougher runs with fewer k-points, on the structure relaxed from parallel spins. With the two compared states relaxed and with the full k-points, the best other state lies 7.2 meV per Cr higher. The list leaves out further states, from +23 up.", "It is a half-metal, with its gap in the minority spin."]}}